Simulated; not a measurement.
{"film": "amorphous In–Ga–Zn oxide (In:Ga:Zn = 2:1:3)", "defect": "one F in place of an O", "series": "F atoms in place of O in amorphous In–Ga–Zn oxide (In:Ga:Zn = 2:1:3), from site to site", "method": "Plane-wave PAW DFT in our DFT code, at the one k-point (¼, ¼, ¼) and at the film's own fixed lattice. r²SCAN found the structures, with the middle of a smooth cutoff at 330 eV in the searches and then at 540 eV. HSE06, DD-PBE0 and HISS are single points at those structures, at 510 eV. DD-PBE0 has 1/ε∞ = 0.26 of exact exchange, by the film's calculated ε∞, and HISS is a double range-separated hybrid. An even number of electrons was relaxed without spin, and then tested for a lower magnetic state in r²SCAN, but not in the hybrids. \"HSE06, relaxed\" is no single point, but has each structure converged again in HSE06. At each charge DFT relaxed starting structures about the site. Where a first round of those gave a form of the wanted sort, with an even number of electrons, a learned potential proposed more. The lowest form of that sort was taken, which needn't be the lowest in the cell. Where hops were searched, it then settled, step by step, into any lower minimum that it reaches with its charge kept, either over less than 0.2 eV or, if that minimum is no hop away, by a way no higher than its lowest hop. The film wasn't annealed about it. At +1 it's the ion F⁻ at the chosen O's site, or within 2.5 Å of it. At −1, r²SCAN searched for a form that traps two further electrons on metals, of which one lies within 4.2 Å of that site or of the ion. Where there is none, or the level (+1/−1) lies over the conduction edge, it's a shallow donor as far as this search shows, and any such trap is at most metastable. Its starts had the ion at or beside its site, so that form and level are for an ion that has had no time to diffuse away. Parting into a neutral vacancy and a distant ion is often lower, and is estimated apart, where both were calculated. That adds the vacancy's formation energy to that of the added ion that is its cell's lowest in r²SCAN, with no interaction or barrier. Charge 0 wasn't searched, since all three traps of one electron that we tested gave it to the band in a larger cell. A hop moves the defect by over 1.5 Å, or changes which anions are bonded to each other. It keeps its charge all the way, and in r²SCAN has a barrier back of at least 0.15 eV. Ways on which the charge leaves for a band weren't aimed at, and don't count. A move of under 2.5 Å counts only if the ion both loses a metal and gains one. Changing places with an O was hardly searched. A hop may only cross the void that it's in, and leaving that can take several times as much, so the lowest doesn't show how mobile it is. Its hops were aimed at places between the film's atoms. Most leave its own site vacant, though an O may move in. Those by way of a second vacancy, which may be far lower, weren't searched. A hop's barrier is r²SCAN's highest saddle over the start, with no zero-point energy or correction for images. Where it has several, those within 0.1 eV of that one were tested too, and some lower ones, as where its prefactor is large. Its rate adds the waiting time over any of them that lengthens the wait by a quarter or more in some method. An untested one may still be the slowest. A rate is along that one way, and counts no time in any minimum but the start. A hop's end may fall further. A single hop may be undone, so these aren't the activation energies of diffusion. Climbing-image nudged elastic bands (NEBs) ran towards the likeliest neighbouring minima. A saddle was sought at each hump, and any that converged was relaxed down both sides, until saddles, or NEBs with no hump, joined the two ends, or a few rounds had run. The lowest hops found are given, with each sort of end in turn. Rates are from harmonic transition-state theory with quantum modes and no thermal expansion, times Skodje and Truhlar's tunnelling factor for a parabolic barrier. A prefactor is one saddle's rate divided by exp(−barrier/kT), so it includes the zero-point energy, which the barrier leaves out. Every method's rate has r²SCAN's prefactor, in which any other mode within 15 cm⁻¹ of zero counts as 15. The modes are the whole cell's, at the lower cutoff. Structures and charges are r²SCAN's. A way that was still unjoined after a few rounds of NEBs was dropped, unless those put it under every joined hop, in which case more were run. In, Ga and Zn count as bonded to O, F or N within 2.65, 2.35 and 2.5 Å, and to Cl within 0.35 more. Two anions are bonded within 2.1 Å, or 2.3 with Cl. A metal's count of O leaves out an added O₂. Its bond to O is broken or made if it passes that length by 0.15 Å on both sides.", "film's_making": "The film is modelled by 7 cubic, periodic and stoichiometric cells of 162 atoms, with no surface and no hydrogen of their own. A learned potential cooled each from a melt, at 10 K/ps from 1,900 to 700 K, at no pressure. 3 more of this film's cells were dropped for beginning to crystallise. r²SCAN relaxed the cells to zero pressure, though a cube keeps a shear stress of about 1 GPa, and aged them: it put a vacancy (neutral, and +2) or a proton at each O, or a hydride beside each metal atom, relaxed, undid that and relaxed again, and kept any form that was over 0.04 eV lower with no O–O or metal–metal bond. A wider search can still find lower ones. A sputtered or ALD film isn't made so, and its structure may differ.", "known_errors": "At 14 sites of seven such defects in two compositions, r²SCAN's search was repeated with about twice the starts and paths. Two, of F and Cl in an O's place, found lower starts and hadn't ended. Of the others' 14 lowest barriers, eight stayed within 0.05 eV, and six fell, by 3 to 23%, so a lower hop is often missed. Converged again in cells four times as large, in r²SCAN at the lower cutoff, 13 barriers moved by 0.06 eV (root mean square; 4% of their mean), and one of them by about 20%. Another, which moves 26 atoms, didn't converge there. At the same structures, 94 r²SCAN barriers, none of them O₂'s, differed in VASP by 0.05 eV (root mean square; 4% of their mean), and the oxide ion's by 9%. Against the RPA at the same structures, 131 barriers of F, Cl, N₂ and the oxide ion differed by 8% in r²SCAN, 4% in HSE06, 5% in DD-PBE0 and 14% in HISS (root mean squares, over their mean of 1.3 eV). These defects' prefactors weren't tested, and nor was the harmonic approximation.", "lab_check": "We know of no measured barrier or rate that is surely this defect's, so these values are unchecked.", "cell": {"atoms": "In24 Ga12 Zn36 O90", "side_Å": 12.56, "film's_density_g/cm³": 6.06}, "site": "cell 6, site 119 (In3Zn), an O that was chosen at random, apart from its cell's others", "charges": [{"charge": "+1", "start": {"it_is": "a fluoride ion", "its_anions": [{"atom": "F", "its_metals_(and_how_many_O_each_has)": "In at 2.11 Å (4 O), In at 2.42 Å (5 O), Zn at 2.42 Å (4 O), In at 2.44 Å (5 O)", "Bader_charge_e": -0.8}]}, "search": "18 relaxations at neighbouring places, 22 NEBs and 19 saddles, some of which may be the same", "hops": [{"hop": "F moves to another place", "its_move_Å": 3.2, "its_metals": {"kept": "none", "lost": "In3Zn", "gained": "Zn3"}, "from_its_site_at_the_start_and_the_end_Å": [0.1, 3.2], "an_O_ends_within_1_Å_of_where_it_was": false, "saddles_on_the_way": 1, "film's_change": {"furthest_move": "F by 3.20 Å", "move_over_0.5_Å": "1 F, 5 O, 3 Zn and 1 In", "bonds_broken": "1 In–O and 5 Zn–O", "bonds_made": "2 In–O, 2 Ga–O and 3 Zn–O"}, "saddle": {"its_unstable_mode_moves_most": "F", "its_anions": [{"atom": "F", "its_metals_(and_how_many_O_each_has)": "In at 2.10 Å (5 O), Zn at 2.23 Å (4 O), Zn at 2.47 Å (4 O)", "Bader_charge_e": -0.8}], "atoms_within_3.5_Å_of_the_moving_F_xyz": "F 0.00 0.00 0.00; In 0.68 -0.24 -1.98; Zn 1.10 1.93 0.22; Zn -1.87 -1.54 -0.45; O 2.37 0.51 -0.44; O -1.84 -0.98 1.47; Zn -1.26 0.81 2.17; O -0.73 2.51 0.38; O -1.36 -0.75 -2.17; O 1.20 -1.30 2.22; Zn 2.63 -0.98 0.98; In -0.47 -2.50 2.06; O 0.59 1.71 -2.90; O 1.68 -2.10 -2.11", "imaginary_wavenumber_cm⁻¹": 32}, "end": {"it_is": "a fluoride ion", "its_anions": [{"atom": "F", "its_metals_(and_how_many_O_each_has)": "Zn at 1.99 Å (3 O), Zn at 2.00 Å (4 O), Zn at 2.47 Å (4 O)", "Bader_charge_e": -0.81}]}, "end_over_the_start_eV": {"r²SCAN": 1.28, "HSE06": 1.31, "DD-PBE0": 1.32, "HISS": 1.46, "HSE06, relaxed": 1.3}, "barrier_eV": {"r²SCAN": 1.5, "HSE06": 1.55, "DD-PBE0": 1.56, "HISS": 1.73}, "barrier's_range_across_methods": {"eV": 0.23, "percent_of_their_mean": 14}, "zero-point_change_eV": -0.04, "rates": {"100 °C": {"prefactor_THz": 29.0, "log10_of_the_rate_per_second": {"r²SCAN": -6.8, "HSE06": -7.4, "DD-PBE0": -7.6, "HISS": -9.9}, "range_in_decades": 3.1}, "250 °C": {"prefactor_THz": 25.0, "log10_of_the_rate_per_second": {"r²SCAN": -1.1, "HSE06": -1.5, "DD-PBE0": -1.7, "HISS": -3.3}, "range_in_decades": 2.2}, "400 °C": {"prefactor_THz": 23.0, "log10_of_the_rate_per_second": {"r²SCAN": 2.1, "HSE06": 1.8, "DD-PBE0": 1.7, "HISS": 0.4}, "range_in_decades": 1.7}}, "notes": ["At the saddle, a run in relaxed HSE06 failed."]}], "barriers_of_the_other_hops_that_were_found,_in_r²SCAN_at_the_lower_cutoff_eV": [1.62, 1.83, 2.17, 2.23]}], "note_on_the_runs": "A run of rough relaxations has up to four, with the time of all and the steps of the longest.", "run_times": ["rough r²SCAN relaxations of a search, in our DFT code, 5 runs (162 atoms): 556 to 1,402 s each on 4 vCPUs (AMD EPYC, Intel Xeon).", "rough r²SCAN bands, with their saddles and descents, in our DFT code, 22 runs (162 atoms): 212 to 3,003 s each on 4 vCPUs (AMD EPYC, AMD EPYC 9755, Intel Xeon).", "r²SCAN saddle search and single point, in our DFT code (162 atoms): 340 s on 8 vCPUs (AMD EPYC 9755).", "single points in HSE06, DD-PBE0, HISS, with the search for lower states, in our DFT code, 2 runs (162 atoms): 43 to 59 s each on one H100.", "r²SCAN relaxation and single point, in our DFT code (162 atoms): 248 s on 8 vCPUs (AMD EPYC 9755).", "HSE06 relaxation and single point, in our DFT code (162 atoms): 23 s on one H100.", "the whole cell's rough r²SCAN force constants, by finite differences, in our DFT code, 2 runs (162 atoms): 185 to 208 s each on one H100."]}